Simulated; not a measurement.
{"series": "Pairs of Mg on a site of Al with a defect on a site of N in wurtzite AlN, at the charge 0", "what_changes": "the partner", "about": "These values are gathered from the members' own records, and the series may have further members that aren't given here. A pair of members is compared in the methods that have both. The methods disagree on it if two put it in opposite orders, each by more than any stated margin, and it's otherwise too close to tell if one is within that margin. Signs are counted likewise. A percentage is null where the mean size is within the margin. Agreement between methods doesn't show that they're right.", "quantities": [{"quantity": "the relaxation volume, in Å³", "methods_and_checks": ["Plane-wave PAW DFT, from supercells' stresses, with each method on its own lattice. Against measurements, and as a share of their mean size, HSE06 missed the volumes of 12 dopants in Si, Ge, GaAs and diamond by 20% on average, the pressure shifts of 16 levels in Si, Ge, GaAs and InP by 19%, and the traceless dipoles of 6 defects in Si and diamond by 26%, with every clear sign right. Most of those levels' shifts are largely the band's own. No other host was checked, and so no oxide or nitride."], "members": [{"member": "C on a site of N", "HSE06": 8.7, "DD-r²SCAN": 8.7, "r²SCAN": 8.6}, {"member": "O on a site of N", "HSE06": 3.1, "DD-r²SCAN": 2.9, "r²SCAN": 3.1, "HSEsol": 2.9}, {"member": "S on a site of N", "HSE06": 16.0, "DD-r²SCAN": 16.0, "r²SCAN": 16.2}, {"member": "a vacancy of N", "HSE06": 2.7, "DD-r²SCAN": 2.7, "r²SCAN": 2.7}], "agreement": {"margin": 0.7, "all methods": {"on_each_member's_sign": {"agree": 4, "disagree": 0}, "on_each_pair's_order": {"agree": 5, "disagree": 0, "too_close_to_tell": 1}}, "DD-r²SCAN against HSE06": {"on_each_member's_sign": {"agree": 4, "disagree": 0}, "on_each_pair's_order": {"agree": 5, "disagree": 0, "too_close_to_tell": 1}, "mean_difference": -0.05, "mean_absolute_difference_as_percent_of_the_mean_size": 0.7, "mean_absolute_difference_in_changes_between_members_as_percent_of_their_mean_size": 1.3}, "r²SCAN against HSE06": {"on_each_member's_sign": {"agree": 4, "disagree": 0}, "on_each_pair's_order": {"agree": 5, "disagree": 0, "too_close_to_tell": 1}, "mean_difference": 0.025, "mean_absolute_difference_as_percent_of_the_mean_size": 1.0, "mean_absolute_difference_in_changes_between_members_as_percent_of_their_mean_size": 2.0}}}]}